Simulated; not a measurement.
{"title": "Ordered monolayers of R–SiMe₂(NMe₂) (R = butyl) on α-quartz SiO₂(0001) with 9.7 geminal silanols per nm²", "method": "Plane-wave PAW DFT in VASP 6.6.1, at 0 K with no vibrations. rev-vdW-DF2 relaxed the structures, and r²SCAN+rVV10, optB88-vdW and BEEF-vdW are single points on those. The three vdW-DFs use VASP's recommended PAW datasets at 500 eV, and r²SCAN+rVV10 harder ones at 600 eV. The single points have real-space projectors, a dipole correction and on a metal a finer mesh of k-points than the relaxations. Smearing is Gaussian, of 0.15 eV on a metal and otherwise 0.03, and energies are extrapolated to none. At each density, rigid molecules with extended chains were packed from random starts, the learned potential PET-MAD-S with D3 relaxed and varied the best of those, and DFT relaxed the lowest few. The free molecule is the lowest of up to four conformers, with its chain extended.", "known_errors": "This kind of calculation missed our marks against measured monolayers, each of which was compared at its measured density, or else at the one with the lowest energy per molecule. For 33 layers the change of work function was off by 0.5 to 0.6 eV (69 to 87%, by the functional), mostly too negative, which is about as poor as guessing one value. Only 8 of those were measured from a clean face, and there rev-vdW-DF2 was off by 0.4 eV (56%). The tilts of 22 were off by 23° (109%), mostly too large. The thicknesses of 13 were off by 18%, and the densities of 18 by 19%, both mostly too small. The energies are unchecked. A second, harder search of 55 random layers found a packing over 0.1 eV lower for 3 of them, by up to 0.3 eV (16%). It moved their changes of work function, which depend strongly on the packing, by about 0.14 eV (12%) on average, and by up to 1.6 eV. Finer k-points moved 16 layers' energies by at most 0.02 eV (0.3% on average). The layer is a perfect crystal with at most three molecules in its cell, on a flat face. So small a cell can space the heads unevenly, which overstates a layer's crowding. A real layer has disordered chains, domains and pinholes, and may rebuild the face, as thiolates do on Cu, Ag and Au by binding adatoms. The search started from the stated form of the head, with acidic protons free to move, so another form may be lower. No barrier to forming the layer, or to its falling apart, was calculated. The energies leave out the entropy that a gas loses on binding, and any solvent, so they don't by themselves say which density forms. ", "face": {"name": "α-quartz SiO₂(0001) with 9.7 geminal silanols per nm²", "made": "The slab was cut from the bulk crystal, with five planes of Si. Its lowest layers are held at the bulk's places, and their cut bonds are capped with OH. Its top was annealed with the learned potential PET-MAD-S 1.6, and r²SCAN+rVV10 then chose among several forms. It keeps the lattice constants of r²SCAN+rVV10, and was relaxed again in each layer's own cell."}, "molecule": {"formula": "C₈H₂₁NSi", "smiles": "CN(C)[Si](C)(C)CCCC", "R": "butyl"}, "equation": "O–H* + R–SiMe₂(NMe₂) → O–SiMe₂R* + HNMe₂", "notation": "* marks what is on the face, and a negative energy is downhill from the clean face and the gas. A tilt is from the face's normal, and the thickness runs from the clean face's highest atom to each molecule's highest, both other than H, and is averaged over the cell's molecules. The change of work function is that of the vacuum level over the face, against that under the slab. It leaves out band bending.", "layers": [{"molecules_per_nm²": 3.25, "area_per_molecule_Å²": 30.8, "molecules_in_the_cell": 2, "k_points": "2×2", "energy_of_the_equation_per_molecule_eV": {"rev-vdW-DF2": -0.46, "r²SCAN+rVV10": -0.58, "optB88-vdW": -0.72, "BEEF-vdW": -0.24}, "energy_per_area_in_rev-vdW-DF2_eV_per_nm²": -1.5, "change_of_work_function_eV": {"rev-vdW-DF2": -1.19, "r²SCAN+rVV10": -1.18, "optB88-vdW": -1.19, "BEEF-vdW": -1.18}, "tilt_of_each_tail_degrees": [8, 37], "thickness_Å": 6.4, "gauche_bonds_within_the_cell's_tails": 0, "each_molecule's_bonds_to_the_face_Å": ["Si–O 1.69", "Si–O 1.69"], "packings_relaxed_with_the_potential": 80, "DFT's_other_packings_above_it_eV_per_molecule": [0.04, 0.05]}, {"molecules_per_nm²": 2.44, "area_per_molecule_Å²": 41.0, "molecules_in_the_cell": 2, "k_points": "2×2", "energy_of_the_equation_per_molecule_eV": {"rev-vdW-DF2": -0.8, "r²SCAN+rVV10": -0.87, "optB88-vdW": -1.06, "BEEF-vdW": -0.79}, "energy_per_area_in_rev-vdW-DF2_eV_per_nm²": -1.9, "change_of_work_function_eV": {"rev-vdW-DF2": -0.97, "r²SCAN+rVV10": -0.97, "optB88-vdW": -0.97, "BEEF-vdW": -0.95}, "tilt_of_each_tail_degrees": [47, 13], "thickness_Å": 5.7, "gauche_bonds_within_the_cell's_tails": 0, "each_molecule's_bonds_to_the_face_Å": ["Si–O 1.70", "Si–O 1.70"], "packings_relaxed_with_the_potential": 80, "DFT's_other_packings_above_it_eV_per_molecule": [0.03, 0.19]}, {"molecules_per_nm²": 1.95, "area_per_molecule_Å²": 51.3, "molecules_in_the_cell": 2, "k_points": "2×2", "energy_of_the_equation_per_molecule_eV": {"rev-vdW-DF2": -0.81, "r²SCAN+rVV10": -0.89, "optB88-vdW": -1.07, "BEEF-vdW": -0.81}, "energy_per_area_in_rev-vdW-DF2_eV_per_nm²": -1.6, "change_of_work_function_eV": {"rev-vdW-DF2": -0.85, "r²SCAN+rVV10": -0.85, "optB88-vdW": -0.85, "BEEF-vdW": -0.85}, "tilt_of_each_tail_degrees": [73, 51], "thickness_Å": 4.3, "gauche_bonds_within_the_cell's_tails": 0, "each_molecule's_bonds_to_the_face_Å": ["Si–O 1.71", "Si–O 1.71"], "packings_relaxed_with_the_potential": 80, "DFT's_other_packings_above_it_eV_per_molecule": [0.02, 0.06]}], "between_the_densities": {"molecules_per_nm²_with_the_lowest_energy_per_molecule": {"rev-vdW-DF2": 1.95, "r²SCAN+rVV10": 1.95, "optB88-vdW": 1.95, "BEEF-vdW": 1.95}, "one_density_is_within_0.05_eV_of_the_lowest_in_every_method": true, "energy_of_each_added_molecule_eV": {"from 1.95 to 2.44 per nm²": {"rev-vdW-DF2": -0.8, "r²SCAN+rVV10": -0.8, "optB88-vdW": -1.0, "BEEF-vdW": -0.7}, "from 2.44 to 3.25 per nm²": {"rev-vdW-DF2": 0.6, "r²SCAN+rVV10": 0.3, "optB88-vdW": 0.3, "BEEF-vdW": 1.4}}, "note": "An added molecule's energy is a small difference between two layers, which magnifies their errors several times."}, "structure_of_one_layer": {"molecules_per_nm²": 2.44, "cell_Å": [[1.84, -9.56, 0.0], [8.279, 1.593, 0.0], [0.0, 0.0, 36.0]], "atoms_Å": ["Si 5.03 -3.81 2.10 held", "O 6.00 -2.67 2.70 held", "O 4.65 -4.84 3.29 held", "Si 3.38 -5.63 3.89 held", "O 7.55 -3.87 4.50", "O 2.71 -4.79 5.12", "Si 7.25 -4.90 5.73", "O 5.80 -4.63 6.43", "O 8.38 -4.69 6.89", "Si 5.09 -3.69 7.56", "O 6.13 -2.59 8.15", "O 9.26 -6.35 8.82", "Si 3.41 -5.55 9.31", "O 5.82 -4.74 1.00 held", "H 5.52 -5.67 1.01 held", "O 3.86 -2.91 1.44 held", "H 2.95 -3.18 1.19 held", "O 7.08 -6.24 10.33", "H 6.10 -6.39 10.29", "O 8.01 -3.79 9.80", "H 7.56 -4.65 10.07", "Si 5.95 -8.59 2.10 held", "O 6.92 -7.45 2.70 held", "O 3.73 -0.06 3.29 held", "Si 2.46 -0.85 3.89 held", "O 6.64 0.91 4.49", "O 1.77 -0.05 5.11", "Si 6.32 -0.12 5.71", "O 4.82 0.08 6.31", "O 7.41 0.11 6.90", "Si 5.97 -8.60 7.50", "O 7.02 -7.47 8.00", "O 8.39 -1.45 8.84", "Si 2.46 -0.75 9.39", "O 4.90 0.03 1.00 held", "H 4.60 -0.89 1.01 held", "O 4.78 -7.69 1.44 held", "H 3.87 -7.96 1.19 held", "O 6.49 -1.78 10.70", "O 6.71 1.03 10.05", "H 6.24 0.19 10.23", "Si 0.43 -2.22 2.10 held", "O 1.40 -1.08 2.70 held", "O 8.33 -1.65 3.29 held", "Si 7.06 -2.45 3.89 held", "O 2.96 -2.28 4.47", "O 6.38 -1.63 5.12", "Si 2.67 -3.28 5.72", "O 1.21 -3.00 6.40", "O 3.80 -3.00 6.87", "Si 0.47 -2.11 7.56", "O 1.44 -0.94 8.13", "O 4.61 -4.56 8.85", "Si 7.21 -2.43 9.38", "O 1.22 -3.15 1.00 held", "H 0.92 -4.08 1.01 held", "O 7.54 0.27 1.44 held", "H 6.63 0.01 1.19 held", "O 2.40 -4.76 10.35", "H 1.44 -5.00 10.24", "O 3.02 -2.10 10.07", "H 2.59 -3.00 10.12", "Si 1.35 -7.00 2.10 held", "O 2.32 -5.86 2.70 held", "O 9.25 -6.43 3.29 held", "Si 7.98 -7.23 3.89 held", "O 3.86 -7.06 4.50", "O 7.27 -6.40 5.10", "Si 3.54 -8.11 5.72", "O 2.05 -7.93 6.33", "O 4.64 -7.89 6.90", "Si 1.39 -7.04 7.53", "O 2.51 -5.97 8.02", "O 3.77 0.05 8.80", "Si 7.96 -7.21 9.31", "O 2.14 -7.93 1.00 held", "H 1.84 -8.86 1.01 held", "O 8.46 -4.51 1.44 held", "H 7.55 -4.77 1.19 held", "O 1.77 0.24 10.51", "O 4.26 -6.76 10.01", "H 3.90 -7.69 10.12", "Si 6.38 -2.33 12.31", "C 5.98 -0.82 13.36", "C 8.00 -3.09 12.87", "C 5.00 -3.58 12.41", "C 4.73 -4.13 13.82", "C 3.42 -4.91 13.90", "C 3.15 -5.51 15.28", "H 6.36 0.11 12.91", "H 4.90 -0.72 13.50", "H 6.44 -0.92 14.36", "H 8.88 -2.53 12.51", "H 8.11 -4.13 12.52", "H 8.04 -3.11 13.97", "H 4.09 -3.09 12.02", "H 5.20 -4.42 11.72", "H 4.69 -3.30 14.56", "H 5.57 -4.78 14.14", "H 2.59 -4.23 13.63", "H 3.42 -5.69 13.13", "H 3.12 -4.74 16.06", "H 3.94 -6.23 15.56", "H 2.19 -6.05 15.30", "Si 1.56 0.39 12.19", "C 0.01 1.42 12.42", "C 3.07 1.31 12.82", "C 1.42 -1.33 12.94", "C 1.72 -1.45 14.44", "C 0.85 -0.58 15.35", "C 1.13 -0.83 16.83", "H 0.05 2.34 11.81", "H -0.88 0.85 12.12", "H -0.11 1.72 13.47", "H 3.02 2.38 12.55", "H 3.99 0.91 12.37", "H 3.17 1.25 13.92", "H 0.40 -1.70 12.72", "H 2.11 -1.98 12.37", "H 2.78 -1.21 14.63", "H 1.60 -2.51 14.75", "H 1.01 0.48 15.12", "H -0.22 -0.78 15.13", "H 2.18 -0.60 17.07", "H 0.95 -1.88 17.10", "H 0.49 -0.21 17.48"]}, "run_times": ["rev-vdW-DF2 relaxation of a molecule in VASP, with the learned potential PET-MAD-S choosing the steps, 4 runs (31 atoms): 263 to 441 s each on 32 vCPUs (AMD EPYC, Intel Xeon).", "single points of a molecule in VASP, in rev-vdW-DF2, optB88-vdW, BEEF-vdW (31 atoms): 317 s on 32 vCPUs (AMD EPYC).", "single points of a molecule in VASP, in r²SCAN+rVV10 (31 atoms): 409 s on 32 vCPUs (AMD EPYC).", "rev-vdW-DF2 relaxation of a molecule in VASP, with the learned potential PET-MAD-S choosing the steps (10 atoms): 458 s on 8 vCPUs (AMD EPYC).", "single points of a molecule in VASP, in rev-vdW-DF2, optB88-vdW, BEEF-vdW (10 atoms): 708 s on 8 vCPUs (AMD EPYC).", "single points of a molecule in VASP, in r²SCAN+rVV10 (10 atoms): 599 s on 8 vCPUs (AMD EPYC).", "search over packings with the learned potential PET-MAD-S and D3, 3 runs (105 to 147 atoms): 682 to 1,297 s each on 32 vCPUs (AMD EPYC).", "rev-vdW-DF2 relaxation in VASP, with the learned potential PET-MAD-S choosing the steps, 16 runs (63 to 147 atoms): 419 to 1,049 s each on 32 vCPUs (AMD EPYC, Intel Xeon).", "single points in VASP, in rev-vdW-DF2, optB88-vdW, BEEF-vdW, 6 runs (63 to 147 atoms): 444 to 1,269 s each on 32 vCPUs (AMD EPYC).", "single points in VASP, in r²SCAN+rVV10, 6 runs (63 to 147 atoms): 414 to 1,515 s each on 32 vCPUs (AMD EPYC, Intel Xeon).", "single points in VASP, in rev-vdW-DF2, with spin, 3 runs (105 to 147 atoms): 548 to 647 s each on 32 vCPUs (AMD EPYC, Intel Xeon)."]}